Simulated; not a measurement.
{"material": "F-43m SiGe(110) on P2₁/c Pb₂O₃(100)", "family": "junctions of semiconductors and insulators", "design": {"substrate": "Pb2O3", "film": "SiGe", "fit": 1}, "method": "One abrupt interface between two stoichiometric slabs in vacuum, at 0 K, with the film strained to the substrate. Indices are on the axes of each space group's standard setting. Each crystal was relaxed beforehand in r²SCAN+rVV10 in VASP. The learned potential PET-MAD ranked its faces and endings, and with D3 chose the arrangement, and but for magnetic metals and some other magnets set the film's thinning and inner displacements and each slab's far face, which DFT holds as they are. r²SCAN+rVV10 in our DFT code (PAW, 480 eV, dipole correction) relaxed up to 6 Å on each side of the interface, and the same atoms of each slab alone, for up to three pairs of endings. The values are those of the pair with the highest work of separation less the cost of its two cuts, which is the potential's less what the bare slabs gain in DFT. Band edges are those of the unstrained bulk crystals in HSE06, plus any spin–orbit shift from r²SCAN in VASP, lined up by the atoms' potentials in each slab's middle, and followed to the interface along any field there.", "check_against_measurements": {"summary": "The valence offsets were compared with published measurements on 103 pairs, whatever face was measured, and the conduction offsets on 40, many of them derived from measured gaps. They were 0.91 and 0.93 eV off (root mean square). Half of the valence offsets were within 0.38 eV, but 19 missed by over 1 eV, and the worst by 3.9 eV. Sorted afterwards, those with a face that is said to be made neutral by a partly filled plane, or with a warning of a field, did no better than predicting no change, and those with a gap of over 6 eV were about 1.2 eV off. The work and the dipole are unchecked. About a fifth of the library was added after this comparison: most of its magnets, ordered alloys and semimetals, every crystal of over 24 atoms, and those with Pr, Nd or a noble gas.", "properties": {"valence offset": {"bar": "missed, with a mean error in a change of 0.92 eV, against a bar of 0.35 and 1.76 for predicting no change", "least_change_taken_as_resolved": "0.95 eV"}, "conduction offset": {"bar": "missed, with a mean error in a change of 0.70 eV, against a bar of 0.35 and 1.42 for predicting no change", "least_change_taken_as_resolved": "0.95 eV"}}}, "known_limit": "Our DFT code often warns that a k-mesh, which is shifted off Γ, lacks the crystal's symmetry. For 107 bulk crystals with that warning, the HSE06 gaps were within 0.1 eV of VASP's. Its effect on the slabs is untested.", "warnings": ["Nothing tests how far the two crystals would react in time, or whether this interface could be grown. Other faces, endings or oxygen contents can give very different values."], "caution": "Some of these results are doubtful; see the notes after them.", "substrate": {"formula": "Pb2O3", "space_group": "P2_1/c", "lattice_lengths_A": [7.562, 5.659, 7.824], "face": "(100)", "cells_in_the_ending": 1, "outer_planes_before_relaxing": "Pb₂O₂, O₂ at 1.4 Å, Pb₂O₂ at 2.2 Å", "on_the_relaxed_bare_face": "each element's outermost atom lies at a depth of 0.0 Å for Pb and 0.1 Å for O", "hse06_gap_eV": 1.99, "r2scan_rvv10_gap_without_spin_orbit_coupling_eV": 1.41, "spin_orbit_coupling_included": true, "bare_ionisation_energy_eV": 6.08, "bare_electron_affinity_eV": 4.1}, "film": {"formula": "SiGe", "space_group": "F-43m", "lattice_lengths_A": [5.53, 5.53, 5.53], "face": "(110)", "cells_in_the_ending": 1, "outer_planes_before_relaxing": "SiGe, SiGe at 2.0 Å", "on_the_relaxed_bare_face": "each element's outermost atom lies at a depth of 0.0 Å for Ge and 0.7 Å for Si", "note": "The lattice lengths are the unstrained crystal's, and the bare levels the strained film's.", "hse06_gap_eV": 1.01, "r2scan_rvv10_gap_without_spin_orbit_coupling_eV": 0.72, "spin_orbit_coupling_included": true, "bare_ionisation_energy_eV": 5.15, "bare_electron_affinity_eV": 4.14}, "fit": "2 cells of SiGe(110) on 1 of Pb₂O₃(100), with [001] along [010], in 44.3 Å² and 132 atoms; the film is strained by +2.3% and +0.0% in the plane and −0.7% along its normal", "values": {"valence_offset_eV": 1.29, "conduction_offset_eV": 0.31, "work_of_separation_J_per_m2": 2.21, "shortest_distance_across_A": 1.6, "interface_dipole_eV": 0.36, "alignment": "staggered (type II), with the lower conduction edge in Pb₂O₃ and the higher valence edge in SiGe"}, "standard_errors": {}, "definitions": {"valence_offset_eV": "The film's valence edge less the substrate's.", "conduction_offset_eV": "The film's conduction edge less the substrate's.", "work_of_separation_J_per_m2": "The energy to part the interface into two relaxed slabs, with the film still strained.", "shortest_distance_across_A": "The shortest distance between an atom of the substrate and one of the film.", "interface_dipole_eV": "How far joining raises the film's levels against the substrate's, from where a common vacuum level puts them."}, "search": ["the learned potential PET-MAD, with D3's dispersion, relaxed 32 placings, and has a work of separation of 2.28 J/m² for this one", "Pb₂O₃ ends, before relaxing and in one cell of its face, in Pb₂O₂, O₂ at 1.4 Å, Pb₂O₂ at 2.2 Å", "SiGe ends, before relaxing and in one cell of its face, in SiGe, SiGe at 2.0 Å", "the far face of SiGe, away from the interface, is capped with hydrogen, which the count of atoms includes"], "other_endings": [], "bonding": "shortest distance across 1.60 Å (Si–O, the film's atom first); contacts within 1.17 times their covalent radii and 0.7 Å of both atoms' shortest: Si–O 4.5 per nm² at 1.60–1.62 Å, Ge–Pb 2.3 per nm² at 3.02 Å", "structure": {"cell_A": [[5.659, 0.0, 0.0], [0.0, 7.824, 0.0], [0.0, 0.0, 64.0]], "symbols": "Pb Pb O O O O Pb Pb O O O O Pb Pb O O O O Pb Pb Pb Pb O O O O Pb Pb O O O O Pb Pb O O O O Pb Pb Pb Pb O O O O Pb Pb O O O O Pb Pb O O O O Pb Pb Pb Pb O O O O Pb Pb O O O O Pb Pb O O O O Pb Pb Ge Si Ge Si Ge Si Ge Si Ge Si Ge Si Ge Si Ge Si Ge Si Ge Si Ge Si Ge Si H H Ge Si Ge Si Ge Si Ge Si Ge Si Ge Si Ge Si Ge Si Ge Si Ge Si Ge Si Ge Si H H", "substrate_atoms": 80, "positions_from_the_learned_potential_A": [[4.27, 6.91, 6.57], [4.22, 3.0, 6.57], [2.29, 7.8, 6.68], [0.54, 3.89, 6.69], [5.07, 1.15, 7.79], [3.42, 5.06, 7.79], [1.41, 4.34, 8.47], [1.42, 0.43, 8.47], [2.55, 2.39, 8.63], [0.28, 6.3, 8.64], [3.2, 7.55, 9.71], [5.29, 3.63, 9.71], [4.22, 5.57, 9.81], [4.27, 1.66, 9.81], [0.56, 0.9, 10.42], [2.26, 4.81, 10.42], [3.55, 2.05, 11.75], [4.94, 5.96, 11.75], [1.36, 2.69, 11.88], [1.47, 6.61, 11.88], [4.3, 4.28, 13.42], [4.19, 0.37, 13.42], [2.11, 4.93, 13.55], [0.72, 1.01, 13.55], [5.14, 6.1, 14.8], [3.35, 2.19, 14.8], [1.44, 1.35, 15.51], [1.39, 5.27, 15.51], [2.45, 7.21, 15.67], [0.38, 3.3, 15.67], [3.21, 4.62, 16.6], [5.28, 0.71, 16.6], [4.22, 2.66, 16.75], [4.27, 6.57, 16.75], [0.52, 5.74, 17.46], [2.31, 1.83, 17.46], [3.55, 6.91, 18.71], [4.94, 3.0, 18.71], [1.36, 7.56, 18.84], [1.47, 3.65, 18.84], [4.3, 1.32, 20.38], [4.19, 5.23, 20.38], [2.11, 1.97, 20.51], [0.72, 5.88, 20.51], [5.14, 3.14, 21.76], [3.35, 7.05, 21.76], [1.44, 6.22, 22.47], [1.39, 2.31, 22.47], [2.45, 4.26, 22.62], [0.38, 0.34, 22.62], [3.21, 1.66, 23.55], [5.28, 5.58, 23.55], [4.22, 7.52, 23.71], [4.27, 3.61, 23.71], [0.52, 2.78, 24.42], [2.31, 6.69, 24.42], [3.55, 3.95, 25.67], [4.94, 0.04, 25.67], [1.36, 4.6, 25.8], [1.47, 0.69, 25.8], [4.3, 6.18, 27.34], [4.19, 2.27, 27.34], [2.11, 6.83, 27.47], [0.72, 2.92, 27.47], [5.11, 0.08, 28.86], [3.41, 4.07, 28.79], [1.49, 3.24, 29.41], [1.4, 7.3, 29.39], [2.5, 1.32, 29.33], [0.56, 5.31, 30.12], [3.1, 6.29, 30.72], [5.51, 2.75, 30.8], [4.27, 4.5, 30.75], [4.19, 0.69, 30.91], [1.06, 0.11, 31.57], [2.5, 3.37, 31.41], [3.28, 0.97, 33.61], [3.93, 5.07, 33.15], [1.39, 1.96, 32.73], [1.65, 5.84, 32.42], [2.97, 1.0, 56.15], [1.61, 2.95, 56.17], [0.16, 6.86, 54.26], [4.42, 0.99, 54.26], [3.0, 0.99, 52.32], [1.59, 6.86, 52.32], [0.16, 6.86, 50.38], [4.41, 0.99, 50.38], [2.99, 0.99, 48.44], [1.59, 6.86, 48.44], [0.16, 6.86, 46.5], [4.41, 0.99, 46.5], [2.99, 0.99, 44.56], [1.59, 6.86, 44.56], [0.16, 6.86, 42.62], [4.41, 0.99, 42.62], [2.99, 0.99, 40.68], [1.59, 6.86, 40.68], [0.16, 6.83, 38.74], [4.43, 0.99, 38.76], [2.95, 0.98, 36.89], [1.58, 6.85, 36.81], [0.16, 6.98, 34.95], [4.25, 0.96, 34.89], [3.82, 1.0, 57.43], [0.77, 2.96, 57.4], [2.97, 4.91, 56.15], [1.61, 6.87, 56.17], [0.16, 2.95, 54.26], [4.42, 4.91, 54.26], [3.0, 4.9, 52.32], [1.59, 2.95, 52.32], [0.16, 2.95, 50.38], [4.41, 4.9, 50.38], [2.99, 4.9, 48.44], [1.59, 2.94, 48.44], [0.16, 2.95, 46.5], [4.41, 4.9, 46.5], [2.99, 4.9, 44.56], [1.59, 2.94, 44.56], [0.16, 2.95, 42.62], [4.41, 4.9, 42.62], [2.99, 4.9, 40.68], [1.59, 2.94, 40.68], [0.16, 2.97, 38.74], [4.37, 4.9, 38.67], [3.03, 4.91, 36.64], [1.59, 2.96, 36.8], [5.65, 2.92, 35.04], [4.53, 5.01, 34.64], [3.82, 4.91, 57.43], [0.77, 6.87, 57.4]], "relaxed_positions_A": [[4.27, 6.91, 6.57], [4.22, 3.0, 6.57], [2.29, 7.8, 6.68], [0.54, 3.89, 6.69], [5.07, 1.15, 7.79], [3.42, 5.06, 7.79], [1.41, 4.34, 8.47], [1.42, 0.43, 8.47], [2.55, 2.39, 8.63], [0.28, 6.3, 8.64], [3.2, 7.55, 9.71], [5.29, 3.63, 9.71], [4.22, 5.57, 9.81], [4.27, 1.66, 9.81], [0.56, 0.9, 10.42], [2.26, 4.81, 10.42], [3.55, 2.05, 11.75], [4.94, 5.96, 11.75], [1.36, 2.69, 11.88], [1.47, 6.61, 11.88], [4.3, 4.28, 13.42], [4.19, 0.37, 13.42], [2.11, 4.93, 13.55], [0.72, 1.01, 13.55], [5.14, 6.1, 14.8], [3.35, 2.19, 14.8], [1.44, 1.35, 15.51], [1.39, 5.27, 15.51], [2.45, 7.21, 15.67], [0.38, 3.3, 15.67], [3.21, 4.62, 16.6], [5.28, 0.71, 16.6], [4.22, 2.66, 16.75], [4.27, 6.57, 16.75], [0.52, 5.74, 17.46], [2.31, 1.83, 17.46], [3.55, 6.91, 18.71], [4.94, 3.0, 18.71], [1.36, 7.56, 18.84], [1.47, 3.65, 18.84], [4.3, 1.32, 20.38], [4.19, 5.23, 20.38], [2.11, 1.97, 20.51], [0.72, 5.88, 20.51], [5.14, 3.14, 21.76], [3.35, 7.05, 21.76], [1.44, 6.22, 22.47], [1.39, 2.31, 22.47], [2.45, 4.26, 22.62], [0.38, 0.34, 22.62], [3.21, 1.66, 23.55], [5.28, 5.58, 23.55], [4.22, 7.52, 23.71], [4.27, 3.61, 23.71], [0.52, 2.78, 24.42], [2.31, 6.69, 24.42], [3.55, 3.95, 25.67], [4.94, 0.04, 25.67], [1.36, 4.6, 25.8], [1.47, 0.69, 25.8], [4.3, 6.18, 27.34], [4.19, 2.27, 27.34], [2.11, 6.83, 27.47], [0.72, 2.92, 27.47], [5.11, 0.07, 28.81], [3.4, 4.03, 28.74], [1.48, 3.19, 29.43], [1.39, 7.26, 29.39], [2.5, 1.3, 29.29], [0.5, 5.22, 29.96], [3.06, 6.21, 30.64], [5.46, 2.68, 30.77], [4.25, 4.44, 30.7], [4.19, 0.62, 30.9], [1.05, 0.01, 31.47], [2.48, 3.32, 31.41], [3.42, 1.2, 33.53], [3.87, 5.26, 33.13], [1.36, 1.8, 32.81], [1.62, 5.67, 32.39], [2.99, 1.27, 56.13], [1.63, 3.23, 56.14], [0.19, 7.14, 54.24], [4.45, 1.27, 54.24], [3.02, 1.27, 52.3], [1.61, 7.13, 52.3], [0.19, 7.13, 50.36], [4.44, 1.26, 50.36], [3.02, 1.26, 48.42], [1.61, 7.13, 48.42], [0.19, 7.13, 46.48], [4.44, 1.26, 46.48], [3.02, 1.26, 44.54], [1.61, 7.13, 44.54], [0.19, 7.13, 42.59], [4.44, 1.26, 42.59], [3.02, 1.26, 40.65], [1.61, 7.13, 40.65], [0.19, 7.11, 38.72], [4.45, 1.26, 38.72], [2.97, 1.27, 36.85], [1.57, 7.14, 36.76], [0.24, 7.3, 34.8], [4.29, 1.23, 34.87], [3.85, 1.28, 57.4], [0.8, 3.23, 57.38], [2.99, 5.19, 56.13], [1.63, 7.14, 56.14], [0.19, 3.22, 54.24], [4.45, 5.18, 54.24], [3.02, 5.18, 52.3], [1.61, 3.22, 52.3], [0.19, 3.22, 50.36], [4.44, 5.18, 50.36], [3.02, 5.18, 48.42], [1.61, 3.22, 48.42], [0.19, 3.22, 46.48], [4.44, 5.18, 46.48], [3.02, 5.18, 44.54], [1.61, 3.22, 44.54], [0.19, 3.22, 42.59], [4.44, 5.18, 42.59], [3.02, 5.18, 40.65], [1.61, 3.22, 40.65], [0.17, 3.24, 38.72], [4.41, 5.18, 38.66], [3.06, 5.2, 36.63], [1.61, 3.25, 36.77], [5.6, 3.24, 35.06], [4.55, 5.33, 34.6], [3.85, 5.19, 57.4], [0.8, 7.14, 57.38]], "largest_force_eV_per_A": 0.031}, "notes_on_the_results": {"warnings": ["Alone, the slab of SiGe has states deep in its gap, as a face that isn't fully reconstructed does. Its bare levels, the dipole and the work may therefore be far from a real surface's, and so may the line-up where the crystals hardly bond.", "The joined cell has rearranged, moving an atom of O in Pb₂O₃ by 1.2 Å, and another search could end elsewhere.", "The crystals have begun to react or mix, and the values include that. These atoms have lost at least half of their shortest bonds to their own crystal, and are bonded to the other: 1 O of Pb₂O₃ (from Pb to Si)."]}, "run_times": ["structure search with the learned potential PET-MAD and D3 (132 atoms): 264 s on 16 vCPUs (Intel Xeon).", "r²SCAN+rVV10 potentials and edges of a bulk crystal in our DFT code, 2 runs (2 to 20 atoms): 3 to 25 s each on 16 vCPUs (AMD EPYC, Intel Xeon).", "HSE06 band edges of a bulk crystal in our DFT code (20 atoms): 13 s on 60 vCPUs (AMD EPYC).", "HSE06 band edges of a bulk crystal in our DFT code (2 atoms): 4 s on 16 vCPUs (AMD EPYC).", "r²SCAN+rVV10 relaxation of a slab in our DFT code, 3 runs (52 to 132 atoms): 57 to 581 s each on 16 vCPUs (AMD EPYC).", "r²SCAN+rVV10 single point of a slab in our DFT code, 3 runs (52 to 132 atoms): 38 to 228 s each on 16 vCPUs (AMD EPYC)."]}